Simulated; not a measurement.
{"material": "Cmcm La₃TaO₇(100) on I4/mmm Sr₂ZnN₂(001)", "family": "junctions of semiconductors and insulators", "design": {"substrate": "Sr2ZnN2", "film": "La3TaO7", "fit": 1}, "method": "One abrupt interface between two stoichiometric slabs in vacuum, at 0 K, with the film strained to the substrate. Indices are on the axes of each space group's standard setting. Each crystal was relaxed beforehand in r²SCAN+rVV10 in VASP. The learned potential PET-MAD ranked its faces and endings, and with D3 chose the arrangement, and but for magnetic metals and some other magnets set the film's thinning and inner displacements and each slab's far face, which DFT holds as they are. r²SCAN+rVV10 in our DFT code (PAW, 480 eV, dipole correction) relaxed up to 6 Å on each side of the interface, and the same atoms of each slab alone, for up to three pairs of endings. The values are those of the pair with the highest work of separation less the cost of its two cuts, which is the potential's less what the bare slabs gain in DFT. Band edges are those of the unstrained bulk crystals in HSE06, plus any spin–orbit shift from r²SCAN in VASP, lined up by the atoms' potentials in each slab's middle, and followed to the interface along any field there.", "check_against_measurements": {"summary": "The valence offsets were compared with published measurements on 103 pairs, whatever face was measured, and the conduction offsets on 40, many of them derived from measured gaps. They were 0.91 and 0.93 eV off (root mean square). Half of the valence offsets were within 0.38 eV, but 19 missed by over 1 eV, and the worst by 3.9 eV. Sorted afterwards, those with a face that is said to be made neutral by a partly filled plane, or with a warning of a field, did no better than predicting no change, and those with a gap of over 6 eV were about 1.2 eV off. The work and the dipole are unchecked. About a fifth of the library was added after this comparison: most of its magnets, ordered alloys and semimetals, every crystal of over 24 atoms, and those with Pr, Nd or a noble gas.", "properties": {"valence offset": {"bar": "missed, with a mean error in a change of 0.92 eV, against a bar of 0.35 and 1.76 for predicting no change", "least_change_taken_as_resolved": "0.95 eV"}, "conduction offset": {"bar": "missed, with a mean error in a change of 0.70 eV, against a bar of 0.35 and 1.42 for predicting no change", "least_change_taken_as_resolved": "0.95 eV"}}}, "known_limit": "Our DFT code often warns that a k-mesh, which is shifted off Γ, lacks the crystal's symmetry. For 107 bulk crystals with that warning, the HSE06 gaps were within 0.1 eV of VASP's. Its effect on the slabs is untested.", "warnings": ["Nothing tests how far the two crystals would react in time, or whether this interface could be grown. Other faces, endings or oxygen contents can give very different values."], "caution": "Some of these results are doubtful; see the notes after them.", "substrate": {"formula": "Sr2ZnN2", "space_group": "I4/mmm", "lattice_lengths_A": [3.841, 3.841, 12.784], "face": "(001)", "cells_in_the_ending": 1, "outer_planes_before_relaxing": "SrN, Zn at 2.0 Å", "on_the_relaxed_bare_face": "each element's outermost atom lies at a depth of 0.0 Å for Sr, 0.2 Å for N and 2.1 Å for Zn", "hse06_gap_eV": 1.62, "r2scan_rvv10_gap_without_spin_orbit_coupling_eV": 1.08, "spin_orbit_coupling_included": true, "bare_ionisation_energy_eV": 2.22, "bare_electron_affinity_eV": 0.6}, "film": {"formula": "La3TaO7", "space_group": "Cmcm", "lattice_lengths_A": [11.17, 7.529, 7.749], "face": "(100)", "cells_in_the_ending": 1, "outer_planes_before_relaxing": "La₂, O₆ at 1.1 Å, La₂Ta₂O₂ at 2.5 Å", "on_the_relaxed_bare_face": "each element's outermost atom lies at a depth of 0.0 Å for La, 0.5 Å for O and 2.4 Å for Ta", "note": "The lattice lengths are the unstrained crystal's, and the bare levels the strained film's.", "hse06_gap_eV": 4.93, "r2scan_rvv10_gap_without_spin_orbit_coupling_eV": 3.94, "spin_orbit_coupling_included": true, "bare_ionisation_energy_eV": 4.0, "bare_electron_affinity_eV": -0.93}, "fit": "1 cell of La₃TaO₇(100) on 4 of Sr₂ZnN₂(001), with [001] along [010], in 59.0 Å² and 168 atoms; the film is strained by +2.0% and −0.9% in the plane and −0.3% along its normal", "values": {"valence_offset_eV": -2.25, "conduction_offset_eV": 1.05, "work_of_separation_J_per_m2": 1.12, "shortest_distance_across_A": 2.44, "interface_dipole_eV": -0.47, "alignment": "straddling (type I), with the lower conduction edge in Sr₂ZnN₂ and the higher valence edge in Sr₂ZnN₂"}, "standard_errors": {}, "definitions": {"valence_offset_eV": "The film's valence edge less the substrate's.", "conduction_offset_eV": "The film's conduction edge less the substrate's.", "work_of_separation_J_per_m2": "The energy to part the interface into two relaxed slabs, with the film still strained.", "shortest_distance_across_A": "The shortest distance between an atom of the substrate and one of the film.", "interface_dipole_eV": "How far joining raises the film's levels against the substrate's, from where a common vacuum level puts them."}, "search": ["the learned potential PET-MAD, with D3's dispersion, relaxed 32 placings, and has a work of separation of 1.06 J/m² for this one", "Sr₂ZnN₂ ends, before relaxing and in one cell of its face, in SrN, Zn at 2.0 Å", "La₃TaO₇ ends, before relaxing and in one cell of its face, in La₂, O₆ at 1.1 Å, La₂Ta₂O₂ at 2.5 Å"], "other_endings": [], "bonding": "shortest distance across 2.44 Å (La–N, the film's atom first); contacts within 1.17 times their covalent radii and 0.7 Å of both atoms' shortest: La–N 3.4 per nm² at 2.44 Å, O–Sr 5.1 per nm² at 2.52–3.05 Å", "structure": {"cell_A": [[7.682, 0.0, 0.0], [0.0, 7.682, 0.0], [0.0, 0.0, 60.48]], "symbols": "Sr N Zn N Sr Sr N Zn N Sr Sr N Zn N Sr Sr N Zn N Sr Sr N Zn N Sr Sr N Zn N Sr Sr N Zn N Sr Sr N Zn N Sr Sr N Zn N Sr Sr N Zn N Sr Sr N Zn N Sr Sr N Zn N Sr Sr N Zn N Sr Sr N Zn N Sr Sr N Zn N Sr Sr N Zn N Sr La La O O O O O O La La Ta Ta O O O O O O O O La La La La O O O O O O La La Ta Ta O O O O O O O O La La La La O O O O O O La La Ta Ta O O O O O O O O La La La La O O O O O O La La Ta Ta O O O O O O O O La La", "substrate_atoms": 80, "positions_from_the_learned_potential_A": [[3.85, 3.84, 6.89], [1.92, 1.92, 7.18], [1.92, 1.92, 9.0], [1.92, 1.92, 10.83], [3.84, 3.84, 11.01], [1.92, 1.92, 13.35], [3.84, 3.84, 13.55], [3.84, 3.84, 15.38], [3.84, 3.84, 17.2], [1.92, 1.92, 17.4], [3.84, 3.84, 19.75], [1.92, 1.92, 19.94], [1.92, 1.92, 21.77], [1.92, 1.92, 23.59], [3.84, 3.84, 23.79], [1.92, 1.92, 26.11], [3.86, 3.86, 26.24], [7.61, 7.68, 28.04], [7.49, 0.2, 29.83], [1.77, 1.8, 29.93], [3.85, 0.0, 6.89], [1.92, 5.76, 7.18], [1.92, 5.76, 9.0], [1.92, 5.76, 10.83], [3.84, 7.68, 11.01], [1.92, 5.76, 13.35], [3.84, 7.68, 13.55], [3.84, 7.68, 15.38], [3.84, 7.68, 17.2], [1.92, 5.76, 17.4], [3.84, 7.68, 19.75], [1.92, 5.76, 19.94], [1.92, 5.76, 21.77], [1.92, 5.76, 23.59], [3.84, 7.68, 23.79], [1.91, 5.77, 26.15], [3.85, 0.0, 26.45], [0.01, 3.94, 28.27], [7.65, 3.83, 30.12], [2.28, 5.54, 30.66], [0.01, 3.84, 6.89], [5.77, 1.92, 7.18], [5.76, 1.92, 9.0], [5.76, 1.92, 10.83], [7.68, 3.84, 11.01], [5.76, 1.92, 13.35], [7.68, 3.84, 13.55], [7.68, 3.84, 15.38], [7.68, 3.84, 17.2], [5.76, 1.92, 17.4], [7.68, 3.84, 19.75], [5.76, 1.92, 19.94], [5.76, 1.92, 21.77], [5.76, 1.92, 23.59], [7.68, 3.84, 23.79], [5.76, 1.92, 26.1], [0.01, 3.84, 26.45], [3.85, 7.6, 28.26], [3.81, 0.04, 30.12], [5.62, 2.05, 29.88], [0.01, 0.0, 6.89], [5.77, 5.76, 7.18], [5.76, 5.76, 9.0], [5.76, 5.76, 10.83], [7.68, 7.68, 11.01], [5.76, 5.76, 13.35], [7.68, 7.68, 13.55], [7.68, 7.68, 15.38], [7.68, 7.68, 17.2], [5.76, 5.76, 17.4], [7.68, 7.68, 19.75], [5.76, 5.76, 19.94], [5.76, 5.76, 21.77], [5.76, 5.76, 23.59], [7.68, 7.68, 23.79], [5.76, 5.75, 26.15], [0.02, 7.67, 26.24], [3.76, 3.85, 28.05], [3.64, 3.66, 29.83], [6.11, 6.01, 30.65], [3.38, 4.47, 53.57], [7.22, 7.08, 53.59], [3.38, 2.44, 52.96], [7.22, 1.42, 52.96], [1.29, 4.43, 52.69], [5.47, 4.41, 52.67], [1.63, 7.15, 52.69], [5.13, 7.12, 52.7], [5.3, 1.94, 51.6], [1.46, 1.92, 51.6], [5.31, 5.78, 51.23], [1.47, 5.79, 51.23], [7.22, 6.29, 51.26], [3.38, 5.29, 51.24], [1.74, 7.22, 49.92], [5.02, 7.2, 49.92], [1.18, 4.4, 49.9], [5.58, 4.38, 49.9], [7.22, 1.79, 50.03], [3.38, 2.1, 50.03], [7.22, 7.43, 48.83], [3.38, 4.14, 48.82], [3.38, 0.39, 48.35], [7.22, 3.5, 48.35], [3.38, 5.98, 47.27], [7.22, 5.59, 47.27], [1.19, 0.54, 47.21], [5.57, 0.53, 47.2], [1.73, 3.35, 47.2], [5.03, 3.35, 47.2], [5.3, 5.78, 45.81], [1.46, 5.78, 45.82], [5.3, 1.94, 45.81], [1.46, 1.95, 45.81], [7.22, 2.45, 45.82], [3.38, 1.43, 45.81], [1.73, 3.35, 44.43], [5.03, 3.35, 44.43], [1.19, 0.54, 44.42], [5.58, 0.54, 44.43], [7.22, 5.59, 44.36], [3.38, 5.98, 44.36], [7.22, 3.5, 43.28], [3.38, 0.39, 43.28], [3.38, 4.23, 42.78], [7.22, 7.34, 42.78], [3.38, 2.14, 41.7], [7.22, 1.75, 41.7], [1.19, 4.38, 41.64], [5.57, 4.38, 41.63], [1.73, 7.19, 41.63], [5.03, 7.2, 41.63], [5.3, 1.94, 40.25], [1.46, 1.94, 40.25], [5.3, 5.78, 40.25], [1.46, 5.79, 40.24], [7.22, 6.29, 40.25], [3.38, 5.28, 40.25], [1.73, 7.19, 38.86], [5.03, 7.19, 38.86], [1.19, 4.39, 38.86], [5.58, 4.38, 38.86], [7.22, 1.75, 38.79], [3.38, 2.14, 38.79], [7.22, 7.34, 37.71], [3.38, 4.23, 37.71], [3.35, 0.33, 37.23], [7.19, 3.56, 37.23], [3.28, 5.95, 36.01], [7.12, 5.62, 36.01], [1.16, 0.4, 35.86], [5.61, 0.91, 36.53], [1.78, 2.98, 36.51], [5.01, 3.5, 35.88], [5.07, 5.48, 34.44], [1.22, 6.09, 34.45], [5.46, 1.82, 34.85], [1.62, 2.07, 34.84], [7.3, 2.42, 34.88], [3.46, 1.46, 34.88], [1.68, 3.77, 33.87], [5.27, 2.69, 33.03], [1.45, 1.24, 32.99], [5.53, 0.14, 33.87], [7.06, 5.39, 32.91], [3.22, 6.19, 32.92], [7.51, 3.22, 32.44], [3.69, 0.67, 32.44]], "relaxed_positions_A": [[3.85, 3.84, 6.89], [1.92, 1.92, 7.18], [1.92, 1.92, 9.0], [1.92, 1.92, 10.83], [3.84, 3.84, 11.01], [1.92, 1.92, 13.35], [3.84, 3.84, 13.55], [3.84, 3.84, 15.38], [3.84, 3.84, 17.2], [1.92, 1.92, 17.4], [3.84, 3.84, 19.75], [1.92, 1.92, 19.94], [1.92, 1.92, 21.77], [1.92, 1.92, 23.59], [3.84, 3.84, 23.79], [1.92, 1.92, 26.12], [3.85, 3.86, 26.23], [7.6, 7.69, 28.04], [7.48, 0.21, 29.82], [1.76, 1.78, 30.01], [3.85, 0.0, 6.89], [1.92, 5.76, 7.18], [1.92, 5.76, 9.0], [1.92, 5.76, 10.83], [3.84, 7.68, 11.01], [1.92, 5.76, 13.35], [3.84, 7.68, 13.55], [3.84, 7.68, 15.38], [3.84, 7.68, 17.2], [1.92, 5.76, 17.4], [3.84, 7.68, 19.75], [1.92, 5.76, 19.94], [1.92, 5.76, 21.77], [1.92, 5.76, 23.59], [3.84, 7.68, 23.79], [1.91, 5.77, 26.15], [3.85, 0.0, 26.45], [0.01, 3.93, 28.26], [7.66, 3.84, 30.11], [2.28, 5.53, 30.68], [0.01, 3.84, 6.89], [5.77, 1.92, 7.18], [5.76, 1.92, 9.0], [5.76, 1.92, 10.83], [7.68, 3.84, 11.01], [5.76, 1.92, 13.35], [7.68, 3.84, 13.55], [7.68, 3.84, 15.38], [7.68, 3.84, 17.2], [5.76, 1.92, 17.4], [7.68, 3.84, 19.75], [5.76, 1.92, 19.94], [5.76, 1.92, 21.77], [5.76, 1.92, 23.59], [7.68, 3.84, 23.79], [5.76, 1.92, 26.12], [0.01, 3.84, 26.45], [3.85, 7.61, 28.27], [3.82, 0.03, 30.11], [5.6, 2.08, 29.98], [0.01, 0.0, 6.89], [5.77, 5.76, 7.18], [5.76, 5.76, 9.0], [5.76, 5.76, 10.83], [7.68, 7.68, 11.01], [5.76, 5.76, 13.35], [7.68, 7.68, 13.55], [7.68, 7.68, 15.38], [7.68, 7.68, 17.2], [5.76, 5.76, 17.4], [7.68, 7.68, 19.75], [5.76, 5.76, 19.94], [5.76, 5.76, 21.77], [5.76, 5.76, 23.59], [7.68, 7.68, 23.79], [5.75, 5.75, 26.16], [0.01, 7.66, 26.23], [3.75, 3.85, 28.04], [3.64, 3.65, 29.82], [6.12, 6.02, 30.67], [3.39, 4.47, 53.59], [7.23, 7.08, 53.61], [3.39, 2.44, 52.99], [7.23, 1.42, 52.99], [1.3, 4.43, 52.71], [5.48, 4.41, 52.7], [1.64, 7.14, 52.71], [5.14, 7.12, 52.72], [5.31, 1.94, 51.62], [1.47, 1.92, 51.62], [5.32, 5.78, 51.26], [1.48, 5.79, 51.25], [7.23, 6.29, 51.28], [3.39, 5.28, 51.26], [1.75, 7.21, 49.95], [5.03, 7.2, 49.94], [1.19, 4.4, 49.92], [5.59, 4.38, 49.93], [7.23, 1.79, 50.05], [3.39, 2.1, 50.05], [7.23, 7.43, 48.85], [3.39, 4.13, 48.84], [3.39, 0.38, 48.37], [7.23, 3.5, 48.37], [3.39, 5.98, 47.29], [7.23, 5.59, 47.29], [1.2, 0.54, 47.23], [5.58, 0.53, 47.22], [1.74, 3.35, 47.22], [5.04, 3.35, 47.22], [5.31, 5.78, 45.84], [1.47, 5.78, 45.84], [5.31, 1.94, 45.84], [1.47, 1.94, 45.83], [7.23, 2.44, 45.84], [3.39, 1.43, 45.83], [1.74, 3.35, 44.45], [5.04, 3.35, 44.45], [1.2, 0.54, 44.44], [5.59, 0.53, 44.45], [7.23, 5.59, 44.38], [3.39, 5.97, 44.38], [7.23, 3.5, 43.3], [3.39, 0.38, 43.3], [3.39, 4.22, 42.8], [7.23, 7.34, 42.8], [3.39, 2.13, 41.72], [7.23, 1.75, 41.72], [1.2, 4.38, 41.66], [5.58, 4.37, 41.65], [1.74, 7.19, 41.65], [5.04, 7.19, 41.65], [5.31, 1.94, 40.27], [1.47, 1.94, 40.27], [5.31, 5.78, 40.27], [1.47, 5.78, 40.27], [7.23, 6.29, 40.27], [3.39, 5.27, 40.27], [1.74, 7.19, 38.88], [5.04, 7.19, 38.88], [1.2, 4.38, 38.88], [5.59, 4.38, 38.88], [7.23, 1.75, 38.81], [3.39, 2.13, 38.81], [7.23, 7.34, 37.73], [3.39, 4.22, 37.74], [3.35, 0.33, 37.26], [7.2, 3.55, 37.26], [3.3, 5.95, 36.03], [7.14, 5.62, 36.02], [1.17, 0.4, 35.88], [5.62, 0.88, 36.51], [1.79, 3.0, 36.51], [5.01, 3.48, 35.88], [5.09, 5.48, 34.47], [1.25, 6.08, 34.47], [5.46, 1.82, 34.86], [1.62, 2.07, 34.86], [7.3, 2.42, 34.87], [3.46, 1.46, 34.87], [1.69, 3.76, 33.86], [5.29, 2.67, 33.0], [1.46, 1.23, 32.99], [5.54, 0.13, 33.86], [7.09, 5.4, 32.92], [3.25, 6.17, 32.92], [7.52, 3.23, 32.47], [3.69, 0.65, 32.47]], "largest_force_eV_per_A": 0.038}, "notes_on_the_results": {"warnings": ["Alone, the slab of Sr₂ZnN₂ has states deep in its gap, as a face that isn't fully reconstructed does. Its bare levels, the dipole and the work may therefore be far from a real surface's, and so may the line-up where the crystals hardly bond."]}, "run_times": ["structure search with the learned potential PET-MAD and D3 (168 atoms): 526 s on 16 vCPUs (AMD EPYC).", "r²SCAN+rVV10 potentials and edges of a bulk crystal in our DFT code, 2 runs (5 to 22 atoms): 4 to 7 s each on 16 vCPUs (AMD EPYC).", "HSE06 band edges of a bulk crystal in our DFT code (5 atoms): 6 s on 16 vCPUs (AMD EPYC).", "HSE06 band edges of a bulk crystal in our DFT code (22 atoms): 7 s on 60 vCPUs (AMD EPYC).", "r²SCAN+rVV10 relaxation of a slab in our DFT code (168 atoms): 1,961 s on 16 vCPUs (Intel Xeon).", "r²SCAN+rVV10 single point of a slab in our DFT code, 3 runs (80 to 168 atoms): 111 to 348 s each on 16 vCPUs (AMD EPYC, Intel Xeon).", "r²SCAN+rVV10 relaxation of a slab in our DFT code, 2 runs (80 to 88 atoms): 62 to 134 s each on 16 vCPUs (Intel Xeon)."]}